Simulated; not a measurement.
{"material": "Cmcm ScGe₂(010) on C2/c VS₄(11-1)", "family": "metals on semiconductors and insulators", "design": {"substrate": "VS4", "film": "ScGe2", "fit": 1}, "method": "One abrupt interface between two stoichiometric slabs in vacuum, at 0 K, with the film strained to the substrate. Indices are on the axes of each space group's standard setting. Each crystal was relaxed beforehand in r²SCAN+rVV10 in VASP. The learned potential PET-MAD ranked its faces and endings, and with D3 chose the arrangement, and but for magnetic metals and some other magnets set the film's thinning and inner displacements and each slab's far face, which DFT holds as they are. r²SCAN+rVV10 in our DFT code (PAW, 480 eV, dipole correction) relaxed up to 6 Å on each side of the interface, and the same atoms of each slab alone, for up to three pairs of endings. The values are those of the pair with the highest work of separation less the cost of its two cuts, which is the potential's less what the bare slabs gain in DFT. Band edges are those of the unstrained bulk crystals in HSE06, plus any spin–orbit shift from r²SCAN in VASP, lined up by the atoms' potentials in each slab's middle, and followed to the interface along any field there.", "check_against_measurements": {"summary": "The barriers were compared with published measurements on 249 pairs, whatever face was measured and with a pair's two barriers related by its measured gap, and were 0.45 eV off for electrons and 0.53 for holes (root mean square), with the largest misses on wide gaps. Their differences between two substrates under one metal beat predicting none, though for electrons only narrowly without the gaps of over 5 eV, but those between two metals on one substrate didn't: they were 0.44 eV off against 0.38, though 70% of those measured at 0.2 eV or more had the right sign. The works were compared with those of 62 pairs, mostly from liquid drops on ceramics or glass and then raised by 28% (the median by which the solid metals' calculated surface energies exceed their liquids' measured surface tensions), and were 0.76 J/m² too high on average, most of all on nitrides, SiC and diamond, and their differences were worse than predicting none (1.04 against 0.54 J/m²). The dipole is unchecked. Where two metals' barriers were calculated to differ by 0.65 eV or more, the measured difference was typically a third of that, so a ranking of metals is the calculation's, and may not hold in real contacts. The 25 electron barriers that were calculated at 0.6 eV or less, with 1.5 eV or more for holes, were 0.5 eV too low on average. About a fifth of the library was added after this comparison: most of its magnets, ordered alloys and semimetals, every crystal of over 24 atoms, and those with Pr, Nd or a noble gas. Eleven electron barriers with those metals, seven of them Cr's, were then 0.77 eV off, or 0.43 without Cr on BN, which was 2.2 eV too low. Three more were stopped unfinished.", "properties": {"electron barrier": {"bar": "missed, with an error in a change of substrate of 0.63 eV, against a bar of 0.40 and 1.31 for predicting no change", "least_change_taken_as_resolved": "0.65 eV"}, "hole barrier": {"bar": "missed, with an error in a change of substrate of 0.80 eV, against a bar of 0.40 and 1.71 for predicting no change", "least_change_taken_as_resolved": "0.8 eV"}}, "failed": {"a barrier's change between two metals on one substrate": "an error of 0.44 eV, against a bar of 0.40 and 0.38 for predicting no change", "work of separation": "an error in a change of 1.04 J/m², against a bar of 0.45 and 0.54 for predicting no change"}}, "known_limit": "Against measurements of liquid metals on crystals with a gap, this method's works of separation did worse than predicting no change. They are those of ideal, clean faces, and can be many times the measured ones, above all on diamond, SiC and nitrides.", "warnings": ["Nothing tests how far the two crystals would react in time, or whether this interface could be grown. Other faces, endings or oxygen contents can give very different values."], "caution": "Some of these results are doubtful; see the notes after them.", "substrate": {"formula": "VS4", "space_group": "C2/c", "lattice_lengths_A": [12.632, 10.431, 6.786], "face": "(11-1)", "cells_in_the_ending": 1, "outer_planes_before_relaxing": "S₃, S₂ at 0.6 Å, S₃ at 1.1 Å, V₄ at 1.9 Å", "on_the_relaxed_bare_face": "each element's outermost atom lies at a depth of 0.0 Å for S and 1.9 Å for V", "hse06_gap_eV": 1.56, "r2scan_rvv10_gap_without_spin_orbit_coupling_eV": 1.04, "spin_orbit_coupling_included": false, "bare_ionisation_energy_eV": 5.35, "bare_electron_affinity_eV": 3.8}, "film": {"formula": "ScGe2", "space_group": "Cmcm", "lattice_lengths_A": [3.868, 14.955, 3.777], "face": "(010)", "cells_in_the_ending": 1, "outer_planes_before_relaxing": "Sc, Ge at 0.7 Å, Ge at 2.4 Å", "on_the_relaxed_bare_face": "each element's outermost atom lies at a depth of 0.0 Å for Sc and 0.2 Å for Ge", "note": "The lattice lengths are the unstrained crystal's, and the bare levels the strained film's.", "bare_work_function_eV": 2.98}, "fit": "5 cells of ScGe₂(010) on 1 of VS₄(11-1), with [10-2] along [1-10], in 73.8 Å² and 140 atoms; the film is strained by +5.0% and −3.7% in the plane and −0.4% along its normal", "values": {"electron_barrier_eV": 0.8, "hole_barrier_eV": 0.76, "work_of_separation_J_per_m2": 1.6, "shortest_distance_across_A": 2.37, "interface_dipole_eV": -1.62}, "standard_errors": {}, "definitions": {"electron_barrier_eV": "The substrate's conduction edge less the Fermi level.", "hole_barrier_eV": "The Fermi level less the substrate's valence edge.", "work_of_separation_J_per_m2": "The energy to part the interface into two relaxed slabs, with the film still strained.", "shortest_distance_across_A": "The shortest distance between an atom of the substrate and one of the film.", "interface_dipole_eV": "How far joining raises the film's levels against the substrate's, from where a common vacuum level puts them."}, "search": ["the learned potential PET-MAD, with D3's dispersion, relaxed 32 placings of 2 pairs of endings, and has a work of separation of 1.82 J/m² for this one", "VS₄ ends, before relaxing and in one cell of its face, in S₃, S₂ at 0.6 Å, S₃ at 1.1 Å, V₄ at 1.9 Å", "ScGe₂ ends, before relaxing and in one cell of its face, in Sc, Ge at 0.7 Å, Ge at 2.4 Å"], "other_endings": ["in the same DFT with ScGe₂ ending in Ge₂, Sc at 2.2 Å, Ge at 2.9 Å, which ranks 1.23 J/m² behind: electron barrier 0.76 eV, hole barrier 0.80 eV, dipole +0.33 eV and work of separation 0.37 J/m², with a bare work function of 4.88 eV for ScGe₂ and Ge–S nearest across (its joined cell's furthest atom, of Ge, moved 1.61 Å; less sure, for a rearranged joined cell and a rearranged bare slab)"], "bonding": "shortest distance across 2.37 Å (Ge–S, the film's atom first); contacts within 1.17 times their covalent radii and 0.7 Å of both atoms' shortest: Ge–S 1.4 per nm² at 2.37 Å, Sc–S 17.6 per nm² at 2.45–2.90 Å", "structure": {"cell_A": [[8.191, 0.0, 0.0], [0.386, 9.016, 0.0], [0.0, 0.0, 50.4]], "symbols": "S S S S S S S S V V V V S S S S S S S S S S S S S S S S V V V V S S S S S S S S S S S S S S S S V V V V S S S S S S S S S S S S S S S S V V V V S S S S S S S S Ge Ge Sc Ge Ge Sc Ge Ge Sc Ge Ge Sc Ge Ge Sc Ge Ge Sc Ge Ge Sc Ge Ge Sc Ge Ge Sc Ge Ge Sc Ge Ge Sc Ge Ge Sc Ge Ge Sc Ge Ge Sc Ge Ge Sc Ge Ge Sc Ge Ge Sc Ge Ge Sc Ge Ge Sc Ge Ge Sc", "substrate_atoms": 80, "positions_from_the_learned_potential_A": [[8.23, 4.47, 7.7], [1.7, 1.77, 7.7], [4.49, 8.75, 7.73], [3.17, 3.03, 8.28], [5.24, 5.63, 8.34], [7.13, 3.15, 8.77], [3.03, 7.84, 8.8], [7.68, 7.79, 8.81], [7.26, 5.57, 9.57], [1.18, 3.15, 9.56], [2.95, 1.05, 9.58], [5.44, 7.63, 9.59], [5.03, 5.41, 10.34], [1.48, 5.37, 10.34], [5.19, 1.03, 10.37], [7.47, 7.57, 10.81], [0.95, 1.18, 10.86], [8.23, 4.45, 11.42], [2.45, 2.43, 11.43], [4.46, 8.75, 11.44], [1.91, 7.7, 13.24], [3.53, 5.01, 13.25], [5.95, 3.01, 13.25], [5.02, 6.27, 13.79], [7.11, 8.91, 13.85], [0.79, 6.42, 14.32], [4.52, 2.08, 14.33], [0.98, 2.04, 14.37], [0.93, 8.84, 15.1], [3.04, 6.4, 15.1], [4.82, 4.32, 15.11], [6.93, 1.88, 15.11], [6.88, 8.68, 15.85], [3.34, 8.64, 15.88], [7.07, 4.29, 15.89], [0.75, 1.81, 16.37], [2.84, 4.45, 16.42], [1.91, 7.71, 16.96], [4.33, 5.71, 16.96], [5.95, 3.01, 16.97], [3.46, 1.95, 18.86], [5.47, 8.28, 18.87], [7.89, 6.27, 18.88], [6.57, 0.52, 19.42], [0.47, 3.16, 19.47], [2.34, 0.67, 19.95], [6.46, 5.34, 19.96], [2.92, 5.31, 19.99], [2.48, 3.09, 20.72], [4.59, 0.65, 20.73], [6.76, 7.58, 20.74], [0.67, 5.15, 20.74], [0.24, 2.93, 21.47], [4.89, 2.89, 21.51], [0.82, 7.56, 21.52], [2.68, 5.08, 21.99], [4.78, 7.71, 22.05], [3.46, 1.96, 22.58], [6.27, 8.97, 22.59], [7.89, 6.28, 22.6], [5.44, 5.4, 24.79], [6.86, 2.63, 24.48], [1.33, 0.85, 24.72], [8.29, 3.97, 25.04], [2.39, 6.59, 24.75], [4.15, 3.99, 25.5], [8.39, 8.81, 25.57], [4.71, 8.48, 26.02], [4.04, 6.25, 26.42], [6.4, 3.9, 26.45], [8.15, 2.08, 26.39], [2.39, 8.3, 26.39], [1.75, 6.09, 26.62], [7.88, 7.33, 28.68], [3.17, 2.13, 28.07], [4.16, 7.99, 27.98], [6.1, 1.77, 27.46], [5.13, 5.09, 28.17], [8.21, 3.89, 28.03], [1.39, 1.05, 27.93], [4.93, 5.48, 42.7], [4.24, 8.18, 42.68], [3.33, 6.37, 40.41], [4.03, 3.67, 39.88], [4.22, 8.18, 38.12], [4.92, 5.47, 37.48], [5.82, 7.27, 35.29], [3.33, 6.38, 35.24], [2.43, 4.57, 33.09], [4.84, 5.5, 32.32], [3.21, 6.36, 30.55], [5.75, 7.1, 29.92], [6.34, 0.07, 42.7], [5.64, 2.77, 42.68], [4.73, 0.96, 40.41], [5.82, 7.27, 39.88], [5.63, 2.77, 38.12], [6.33, 0.06, 37.48], [7.23, 1.86, 35.29], [4.74, 0.97, 35.24], [4.19, 8.16, 33.05], [6.36, 0.02, 32.49], [4.92, 0.98, 30.71], [7.36, 2.07, 29.61], [8.13, 3.68, 42.7], [7.43, 6.37, 42.68], [6.52, 4.57, 40.41], [7.23, 1.86, 39.88], [7.42, 6.38, 38.12], [8.12, 3.67, 37.48], [0.83, 5.47, 35.29], [6.53, 4.57, 35.24], [5.63, 2.76, 33.06], [8.12, 3.66, 32.57], [6.53, 4.51, 30.85], [0.71, 5.39, 29.99], [1.73, 7.28, 42.7], [0.65, 0.96, 42.68], [8.32, 8.18, 40.41], [0.83, 5.47, 39.88], [0.64, 0.97, 38.12], [1.73, 7.28, 37.48], [2.24, 0.06, 35.29], [8.32, 8.18, 35.24], [7.39, 6.37, 33.06], [1.68, 7.26, 32.28], [8.35, 8.4, 30.67], [2.41, 0.22, 30.04], [3.14, 1.87, 42.7], [2.44, 4.57, 42.68], [1.53, 2.77, 40.41], [2.24, 0.06, 39.88], [2.43, 4.57, 38.12], [3.13, 1.87, 37.48], [4.03, 3.67, 35.29], [1.54, 2.77, 35.24], [0.67, 0.99, 33.11], [3.2, 1.84, 32.37], [1.53, 2.84, 30.85], [4.0, 3.65, 29.93]], "relaxed_positions_A": [[8.23, 4.47, 7.7], [1.7, 1.77, 7.7], [4.49, 8.75, 7.73], [3.17, 3.03, 8.28], [5.24, 5.63, 8.34], [7.13, 3.15, 8.77], [3.03, 7.84, 8.8], [7.68, 7.79, 8.81], [7.26, 5.57, 9.57], [1.18, 3.15, 9.56], [2.95, 1.05, 9.58], [5.44, 7.63, 9.59], [5.03, 5.41, 10.34], [1.48, 5.37, 10.34], [5.19, 1.03, 10.37], [7.47, 7.57, 10.81], [0.95, 1.18, 10.86], [8.23, 4.45, 11.42], [2.45, 2.43, 11.43], [4.46, 8.75, 11.44], [1.91, 7.7, 13.24], [3.53, 5.01, 13.25], [5.95, 3.01, 13.25], [5.02, 6.27, 13.79], [7.11, 8.91, 13.85], [0.79, 6.42, 14.32], [4.52, 2.08, 14.33], [0.98, 2.04, 14.37], [0.93, 8.84, 15.1], [3.04, 6.4, 15.1], [4.82, 4.32, 15.11], [6.93, 1.88, 15.11], [6.88, 8.68, 15.85], [3.34, 8.64, 15.88], [7.07, 4.29, 15.89], [0.75, 1.81, 16.37], [2.84, 4.45, 16.42], [1.91, 7.71, 16.96], [4.33, 5.71, 16.96], [5.95, 3.01, 16.97], [3.46, 1.95, 18.86], [5.47, 8.28, 18.87], [7.89, 6.27, 18.88], [6.57, 0.52, 19.42], [0.47, 3.16, 19.47], [2.34, 0.67, 19.95], [6.46, 5.34, 19.96], [2.92, 5.31, 19.99], [2.48, 3.09, 20.72], [4.59, 0.65, 20.73], [6.76, 7.58, 20.74], [0.67, 5.15, 20.74], [0.24, 2.93, 21.47], [4.89, 2.89, 21.51], [0.82, 7.56, 21.52], [2.68, 5.08, 21.99], [4.78, 7.71, 22.05], [3.46, 1.96, 22.58], [6.27, 8.97, 22.59], [7.89, 6.28, 22.6], [5.46, 5.39, 24.73], [6.89, 2.63, 24.47], [1.38, 0.88, 24.74], [8.31, 3.97, 25.02], [2.41, 6.62, 24.81], [4.14, 4.02, 25.46], [8.45, 8.82, 25.6], [4.78, 8.5, 25.96], [4.11, 6.27, 26.38], [6.38, 3.9, 26.43], [8.15, 2.08, 26.38], [2.48, 8.34, 26.39], [1.81, 6.13, 26.69], [7.85, 7.26, 28.63], [3.14, 2.21, 28.09], [4.23, 8.0, 27.99], [6.09, 1.76, 27.36], [5.06, 5.05, 28.18], [8.19, 3.9, 27.98], [1.33, 1.06, 27.98], [4.91, 5.46, 42.72], [4.22, 8.15, 42.7], [3.31, 6.35, 40.43], [4.01, 3.65, 39.89], [4.2, 8.16, 38.14], [4.91, 5.45, 37.49], [5.81, 7.25, 35.3], [3.31, 6.35, 35.25], [2.42, 4.56, 33.12], [4.84, 5.49, 32.35], [3.21, 6.34, 30.56], [5.77, 7.07, 29.92], [6.32, 0.05, 42.72], [5.62, 2.74, 42.7], [4.71, 0.94, 40.43], [5.8, 7.25, 39.89], [5.61, 2.75, 38.14], [6.31, 0.04, 37.49], [7.21, 1.84, 35.3], [4.72, 0.94, 35.25], [4.19, 8.15, 33.08], [6.33, 0.03, 32.56], [4.9, 0.98, 30.75], [7.33, 2.05, 29.55], [8.11, 3.66, 42.72], [7.42, 6.35, 42.7], [6.51, 4.55, 40.43], [7.21, 1.84, 39.89], [7.4, 6.35, 38.14], [8.11, 3.65, 37.49], [0.81, 5.45, 35.3], [6.51, 4.55, 35.25], [5.6, 2.77, 33.11], [8.1, 3.66, 32.66], [6.53, 4.47, 30.88], [0.69, 5.39, 29.98], [1.71, 7.26, 42.72], [0.63, 0.94, 42.7], [8.3, 8.15, 40.43], [0.81, 5.45, 39.89], [0.62, 0.94, 38.14], [1.71, 7.26, 37.49], [2.22, 0.04, 35.3], [8.3, 8.16, 35.25], [7.38, 6.39, 33.06], [1.68, 7.25, 32.29], [8.3, 8.35, 30.68], [2.39, 0.18, 30.02], [3.12, 1.85, 42.72], [2.42, 4.55, 42.7], [1.51, 2.74, 40.43], [2.22, 0.04, 39.89], [2.41, 4.55, 38.14], [3.11, 1.85, 37.49], [4.01, 3.65, 35.3], [1.52, 2.75, 35.25], [0.66, 0.96, 33.13], [3.17, 1.83, 32.41], [1.47, 2.81, 30.89], [3.98, 3.62, 30.02]], "largest_force_eV_per_A": 0.035}, "notes_on_the_results": {"warnings": ["The joined cell has rearranged, moving an atom of S in VS₄ by 2.1 Å, and another search could end elsewhere.", "The crystals have begun to react or mix, and the values include that. These atoms have lost at least half of their shortest bonds to their own crystal, and are bonded to the other: 1 S of VS₄ (from S to Ge) and 3 S of VS₄ (from S to Sc)."]}, "run_times": ["structure search with the learned potential PET-MAD and D3 (140 atoms): 407 s on 16 vCPUs (AMD EPYC).", "r²SCAN+rVV10 potentials and edges of a bulk crystal in our DFT code (20 atoms): 10 s on 16 vCPUs (AMD EPYC).", "HSE06 band edges of a bulk crystal in our DFT code (20 atoms): 15 s on 16 vCPUs (AMD EPYC).", "r²SCAN+rVV10 relaxation of a slab in our DFT code, 5 runs (60 to 140 atoms): 62 to 376 s each on 16 vCPUs (Intel Xeon).", "r²SCAN+rVV10 single point of a slab in our DFT code, 5 runs (60 to 140 atoms): 60 to 590 s each on 16 vCPUs (Intel Xeon)."]}